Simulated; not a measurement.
{"formula": "La2IrGe3", "space_group": "Pmm2", "property": "Bader charges", "method": {"name": "r²SCAN, with Bader's analysis of the density", "program": "our DFT code", "known_error": "In our tests on over 100 crystals, our DFT code's and VASP's mean charges of an element differed by 0.01 e in the median, and by about 0.3 e at most, in perchlorates, where our DFT code's match a calculation with all the electrons."}, "notes": ["Sites are numbered by element in the order of the structure's list, and are given only where an element's atoms differ by 0.05 e or more.", "A Bader charge is not an oxidation state: in a salt it's usually smaller, and in an alloy it also counts how the atoms share the space.", "Our own script averages the atoms' charges, and gives any maximum of the density on a bond between two like atoms of a non-metal or metalloid to those atoms.", "Electrons between the atoms, as in an electride, count as an atom's unless the density has a maximum there.", "The values leave out spin–orbit coupling."], "values": {"mean_charges_e": {"La": 1.57, "Ir": -1.38, "Ge": -0.58}, "charges_of_unlike_sites_e": {"Ge1": -0.56, "Ge2": -0.4, "Ge3": -0.79}, "mean_basin_volumes_Å3": {"La": 22.3, "Ir": 26.3, "Ge": 22.7}}, "structure": {"cell": {"a": 4.327, "b": 4.385, "c": 7.332}, "sites": [["La", "1a", 0, 0, 0], ["La", "1b", 0, 0.5, 0.484], ["Ir", "1c", 0.5, 0, 0.3071], ["Ge", "1c", 0.5, 0, 0.6409], ["Ge", "1d", 0.5, 0.5, 0.1618], ["Ge", "1d", 0.5, 0.5, 0.819]], "relaxed_in": "r²SCAN", "starting_structure": "a guess, made by putting other elements into a known structure and scaling its cell"}, "ground_state": {"method": "r²SCAN", "program": "our DFT code", "energy_above_hull_meV_per_atom": 44, "magnetic_order": "none"}, "notes_on_the_results": {"notes": ["The remaining notes are on the crystal's structure and ground state.", "The crystal lies 44 meV per atom above another structure of this formula, one built by analogy with a form of La₂RhSi₃, in space group P6/mmm."]}, "run_times": {"this_property": ["Our DFT code, r²SCAN single point with Bader charges (6 atoms, 640 k-points): 51 s on 4 vCPUs (Intel Xeon)."]}}